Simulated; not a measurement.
{"property": "segregation of a dopant, solute or vacancy to a planar fault", "host": "NiAl", "host_structure": "B2", "fault": "antiphase boundary on (1 1 0), with a shift of 1/2[1 -1 1]", "guest": "Co on a site of Al", "series": ["Guests on sites of Al at the antiphase boundary on (1 1 0), with a shift of 1/2[1 -1 1] in B2 NiAl"], "definition": "A segregation energy is that of the cell with the guest at a site, less that with it at the reference, 11.2 Å from the fault's middle. A negative one means that the fault binds the guest. As the clean fault relaxed, its two sides moved 0.8 Å sideways from the ideal structure's.", "method": "r²SCAN, with plane waves and PAW, in a fixed periodic cell of 144 sites, in which the faults lie 24 Å apart and the guest 8.1 Å from its images. The learned potential PET-MAD, which knows no charge, relaxed 15 starts, with the guest or its neighbours pushed off each site. r²SCAN relaxed every atom, from each ideal site, keeping each start's symmetry. The plane waves faded out smoothly about a cutoff of 510 eV, with Gaussian smearing of 0.2 eV, and energies are taken to zero width. It was relaxed on 3×3×1 k-points, and its energy is on 9×8×2. The DFT code's search for lower electronic states ran on each final structure, on the coarser mesh, and included magnetic ones. PBEsol and RPBE repeated the main sites as single points on r²SCAN's structures, at 390 and 390 eV. The structures were scaled by 0.999 for PBEsol and 1.018 for RPBE, which brings the pure host to that functional's own volume. There is no spin–orbit coupling, and no vibration or temperature. Neighbours are listed out to 3.03 Å, or to 1.22 times the nearest one's distance if that is more.", "known_errors": "These segregation energies haven't been checked against measurements. Wider or longer cells, or denser k-meshes, moved the energies of ten substitutional solutes in nonmagnetic elemental metals by 0.005 eV (5%) on average, and at most by 0.02. Larger cells weren't tried in compounds. A search with three times the starts and no symmetry changed one of 13 cases drawn at random, none of them an interstitial, by over 0.01 eV. That was Ni in TiN, by 0.06, which can leave its site in several directions. A metal's expansion is an estimate, corrected by the finer mesh's stress and a guessed stiffness, and can differ by 0.05 Å from its relaxed structure's.", "segregation_energy_on_the_site_nearest_the_fault's_middle_eV": {"r2SCAN": -0.156, "PBEsol": -0.213, "RPBE": -0.208}, "agreement": "The methods agree on the sign. They span 0.057, or 30% of their mean size.", "sites": [{"height_ang": -1.08, "segregation_energy_eV": {"r2SCAN": -0.156, "PBEsol": -0.213, "RPBE": -0.208}, "r2SCAN": {"without_the_guest": {"neighbours_ang": "2 Ni at 2.449, 2 Ni at 2.477, 2 Ni at 2.484, 1 Ni at 2.497, 2 Al at 2.736, 2 Al at 2.827, 2 Al at 2.864", "bader_charge_e": 1.84}, "neighbours_ang": "2 Ni at 2.465, 2 Ni at 2.498, 2 Ni at 2.508, 1 Ni at 2.556, 2 Al at 2.572, 1 Al at 2.804, 2 Al at 2.848, 1 Al at 2.890", "move_off_the_site_ang": 0.12, "bader_charge_e": -0.16, "moment_muB": 1.81, "segregation_on_the_coarser_mesh_eV": -0.098}}, {"height_ang": -3.05, "segregation_energy_eV": {"r2SCAN": -0.001, "PBEsol": -0.04, "RPBE": -0.032}, "r2SCAN": {"without_the_guest": {"neighbours_ang": "2 Ni at 2.468, 6 Ni at 2.481, 2 Al at 2.827, 3 Al at 2.863, 1 Al at 2.890", "bader_charge_e": 1.96}, "neighbours_ang": "2 Ni at 2.457, 2 Ni at 2.475, 4 Ni at 2.483, 1 Al at 2.798, 1 Al at 2.805, 3 Al at 2.849, 1 Al at 2.890", "move_off_the_site_ang": 0.01, "bader_charge_e": 0.14, "moment_muB": 1.95, "segregation_on_the_coarser_mesh_eV": 0.05}}, {"height_ang": -5.09, "segregation_energy_eV": {"r2SCAN": -0.024}, "r2SCAN": {"without_the_guest": {"neighbours_ang": "4 Ni at 2.478, 4 Ni at 2.482, 3 Al at 2.859, 2 Al at 2.864, 1 Al at 2.890", "bader_charge_e": 1.93}, "neighbours_ang": "3 Ni at 2.476, 3 Ni at 2.479, 2 Ni at 2.486, 1 Al at 2.834, 2 Al at 2.841, 2 Al at 2.849, 1 Al at 2.879", "move_off_the_site_ang": 0.01, "bader_charge_e": 0.14, "moment_muB": 1.93, "segregation_on_the_coarser_mesh_eV": 0.004}}, {"height_ang": -9.14, "segregation_energy_eV": {"r2SCAN": 0.02}, "r2SCAN": {"without_the_guest": {"neighbours_ang": "8 Ni at 2.479, 5 Al at 2.864, 1 Al at 2.869", "bader_charge_e": 1.94}, "neighbours_ang": "5 Ni at 2.478, 3 Ni at 2.483, 2 Al at 2.843, 3 Al at 2.847, 1 Al at 2.854", "move_off_the_site_ang": 0.0, "bader_charge_e": 0.15, "moment_muB": 1.94, "segregation_on_the_coarser_mesh_eV": 0.033}}, {"height_ang": -11.16, "role": "the reference", "stands_at_eV": 0.0, "r2SCAN": {"without_the_guest": {"neighbours_ang": "8 Ni at 2.481, 6 Al at 2.864", "bader_charge_e": 1.94}, "neighbours_ang": "8 Ni at 2.481, 3 Al at 2.844, 3 Al at 2.848", "move_off_the_site_ang": 0.0, "bader_charge_e": 0.14, "moment_muB": 1.94}}], "relaxation_volume_at_the_reference_from_the_cell's_pressure_r2SCAN_ang3": -1.1, "clean_fault_r2SCAN": {"energy_mJ_per_m2": 550, "expansion_along_the_normal_ang": 0.09, "volume_for_each_site_ang3": 11.79}, "perfect_crystal_r2SCAN": {"space_group": "Pm-3m (221)", "unstrained_cell_to_which_the_indices_refer": {"a_ang": 2.864, "b_ang": 2.864, "c_ang": 2.864, "alpha": 90.0, "beta": 90.0, "gamma": 90.0}, "bulk_modulus_at_fixed_shape_and_sites_GPa": 176}, "structures_r2SCAN": {"about": "The atoms are those nearest the guest, in Å from it, with z along the fault's normal.", "cell_ang": [[0.0, 8.1, 0.0], [-8.592, 0.0, 0.0], [-1.432, -2.842, 24.389]], "at_a_height_of_-1.08_ang": ["Co 0.000 0.000 0.000", "Ni -1.461 -1.982 -0.052", "Ni 1.464 -1.984 -0.050", "Ni 1.405 2.066 -0.003", "Ni -1.405 2.067 -0.003", "Ni 1.412 0.069 -2.070", "Ni -1.412 0.069 -2.072", "Ni 0.001 1.415 2.129", "Al -1.394 -0.649 2.062", "Al 1.395 -0.649 2.061", "Al 0.001 -1.942 -2.022", "Al 2.846 0.073 -0.088", "Al -2.846 0.074 -0.089", "Al 0.000 2.076 -2.011", "Ni 0.001 -2.690 2.068", "Ni -2.867 1.347 2.080", "Ni 2.869 1.347 2.080", "Al 0.000 -3.982 -0.075", "Al -2.866 -1.956 -2.054", "Al 2.867 -1.956 -2.053", "Al -2.855 2.095 -2.035", "Al 2.856 2.094 -2.035", "Al 0.001 0.094 -4.095", "Ni 0.002 -0.678 4.099", "Al -1.437 3.383 2.126", "Al 1.440 3.383 2.126", "Ni -2.862 -2.696 2.079", "Ni 2.864 -2.696 2.079", "Al -1.432 1.354 4.094", "Al 1.435 1.354 4.094"], "at_the_reference": ["Co 0.000 0.000 0.000", "Ni 1.431 2.026 0.001", "Ni 1.432 -0.003 2.025", "Ni -1.431 0.001 -2.025", "Ni -1.433 -0.003 2.025", "Ni -1.432 -2.026 0.001", "Ni 1.432 0.001 -2.027", "Ni 1.432 -2.027 0.001", "Ni -1.433 2.028 0.001", "Al 0.000 2.010 2.010", "Al 0.000 -2.013 2.011", "Al 0.000 -2.011 -2.013", "Al 0.000 2.013 -2.014", "Al 2.848 0.000 -0.001", "Al -2.848 0.000 -0.001", "Al 0.000 -4.050 -0.001", "Al 0.000 0.002 -4.051", "Al 2.865 2.026 2.024", "Al -2.866 2.026 2.023", "Al 2.865 -2.029 2.024", "Al -2.866 -2.028 2.024", "Al -0.001 0.005 4.053", "Al 2.866 -2.026 -2.027", "Al -2.866 -2.026 -2.027", "Al 2.865 2.028 -2.027", "Al -2.865 2.029 -2.027"]}, "run_times": ["r²SCAN relaxation of the perfect crystal, in the DFT code (2 atoms): 16 s on 8 vCPUs (AMD EPYC).", "a search of a boundary's structures on the learned potential PET-MAD (24 atoms): 40 s on 16 vCPUs (AMD EPYC).", "r²SCAN relaxation of a fault, with single points of it and of the perfect crystal, in the DFT code (24 atoms): 543 s on 16 vCPUs (AMD EPYC).", "a search of a guest's sites and forms on the learned potential PET-MAD (144 atoms): 49 s on 16 vCPUs (AMD EPYC).", "r²SCAN runs of the wide cell without a guest, in the DFT code, 2 runs (144 atoms): 313 to 497 s each on 16 vCPUs (AMD EPYC).", "r²SCAN relaxation and single point of a guest at one site, in the DFT code, 5 runs (144 atoms): 80 to 99 s each on one H200.", "PBEsol search for the perfect crystal's volume, in the DFT code (2 atoms): 5 s on 8 vCPUs (AMD EPYC).", "PBEsol single points on r²SCAN's structures, in the DFT code, 3 runs (144 atoms): 556 to 662 s each on 32 vCPUs (AMD EPYC).", "RPBE search for the perfect crystal's volume, in the DFT code (2 atoms): 7 s on 8 vCPUs (AMD EPYC).", "RPBE single points on r²SCAN's structures, in the DFT code, 3 runs (144 atoms): 811 to 1,215 s each on 32 vCPUs (Intel Xeon)."]}